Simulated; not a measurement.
{"formula": "La11Pd4Ga9", "space_group": "Cmmm", "property": "Bader charges", "method": {"name": "r²SCAN, with Bader's analysis of the density", "program": "our DFT code", "known_error": "In our tests on over 100 crystals, our DFT code's and VASP's mean charges of an element differed by 0.01 e in the median, and by about 0.3 e at most, in perchlorates, where our DFT code's match a calculation with all the electrons."}, "notes": ["Sites are numbered by element in the order of the structure's list, and are given only where an element's atoms differ by 0.05 e or more.", "A Bader charge is not an oxidation state: in a salt it's usually smaller, and in an alloy it also counts how the atoms share the space.", "Our own script averages the atoms' charges, and gives any maximum of the density on a bond between two like atoms of a non-metal or metalloid to those atoms.", "Electrons between the atoms, as in an electride, count as an atom's unless the density has a maximum there."], "structure": {"cell": {"a": 14.372, "b": 21.688, "c": 3.878}, "sites": [["La", "2a", 0, 0, 0], ["La", "4g", 0.305, 0, 0], ["La", "4i", 0, 0.1663, 0], ["La", "4i", 0, 0.3722, 0], ["La", "8p", 0.2349, 0.1768, 0], ["Pd", "8q", 0.1587, 0.3979, 0.5], ["Ga", "2c", 0.5, 0, 0.5], ["Ga", "8q", 0.0987, 0.2688, 0.5], ["Ga", "8q", 0.1494, 0.0698, 0.5]], "relaxed_in": "r²SCAN", "starting_structure": "a guess, made by putting other elements into a known structure and scaling its cell"}, "values": {"mean_charges_e": {"La": 1.25, "Pd": -1.21, "Ga": -0.99}, "charges_of_unlike_sites_e": {"La1": 1.23, "La2": 1.41, "La3": 1.13, "La4": 1.4, "La5": 1.16, "Ga1": -0.8, "Ga2": -1.04, "Ga3": -0.99}, "mean_basin_volumes_Å3": {"La": 23.8, "Pd": 23.8, "Ga": 27.5}}, "ground_state": {"method": "r²SCAN", "program": "our DFT code", "energy_above_hull_meV_per_atom": 45, "magnetic_order": "none"}, "run_times": {"this_property": ["Our DFT code, r²SCAN single point with Bader charges (24 atoms, 168 k-points): 61 s on 16 vCPUs (Intel Xeon)."]}}